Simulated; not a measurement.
{"film": "amorphous Ga–Zn oxide (Ga:Zn = 1:5)", "defect": "one Cl in place of an O", "series": "Cl atoms in place of O in amorphous Ga–Zn oxide (Ga:Zn = 1:5), from site to site", "method": "Plane-wave PAW DFT in our DFT code, at the one k-point (¼, ¼, ¼) and at the film's own fixed lattice. r²SCAN found the structures, with the middle of a smooth cutoff at 330 eV in the searches and then at 540 eV. HSE06, DD-PBE0 and HISS are single points at those structures, at 510 eV. DD-PBE0 has 1/ε∞ = 0.288 of exact exchange, by the film's calculated ε∞, and HISS is a double range-separated hybrid. An even number of electrons was relaxed without spin, and then tested for a lower magnetic state in r²SCAN, but not in the hybrids. \"HSE06, relaxed\" is no single point, but has each structure converged again in HSE06. At each charge DFT relaxed starting structures about the site. Where a first round of those gave a form of the wanted sort, with an even number of electrons, a learned potential proposed more. The lowest form of that sort was taken, which needn't be the lowest in the cell. Where hops were searched, it then settled, step by step, into any lower minimum that it reaches with its charge kept, either over less than 0.2 eV or, if that minimum is no hop away, by a way no higher than its lowest hop. The film wasn't annealed about it. At +1 it's the ion Cl⁻ at the chosen O's site, or within 2.5 Å of it. At −1, r²SCAN searched for a form that traps two further electrons on metals, of which one lies within 4.2 Å of that site or of the ion. Where there is none, or the level (+1/−1) lies over the conduction edge, it's a shallow donor as far as this search shows, and any such trap is at most metastable. Its starts had the ion at or beside its site, so that form and level are for an ion that has had no time to diffuse away. Parting into a neutral vacancy and a distant ion is often lower, and is estimated apart, where both were calculated. That adds the vacancy's formation energy to that of the added ion that is its cell's lowest in r²SCAN, with no interaction or barrier. Charge 0 wasn't searched, since all three traps of one electron that we tested gave it to the band in a larger cell. A hop moves the defect by over 1.5 Å, or changes which anions are bonded to each other. It keeps its charge all the way, and in r²SCAN has a barrier back of at least 0.15 eV. Ways on which the charge leaves for a band weren't aimed at, and don't count. A move of under 2.5 Å counts only if the ion both loses a metal and gains one. Changing places with an O was hardly searched. A hop may only cross the void that it's in, and leaving that can take several times as much, so the lowest doesn't show how mobile it is. Its hops were aimed at places between the film's atoms. Most leave its own site vacant, though an O may move in. Those by way of a second vacancy, which may be far lower, weren't searched. A hop's barrier is r²SCAN's highest saddle over the start, with no zero-point energy or correction for images. Where it has several, those within 0.1 eV of that one were tested too, and some lower ones, as where its prefactor is large. Its rate adds the waiting time over any of them that lengthens the wait by a quarter or more in some method. An untested one may still be the slowest. A rate is along that one way, and counts no time in any minimum but the start. A hop's end may fall further. A single hop may be undone, so these aren't the activation energies of diffusion. Climbing-image nudged elastic bands (NEBs) ran towards the likeliest neighbouring minima. A saddle was sought at each hump, and any that converged was relaxed down both sides, until saddles, or NEBs with no hump, joined the two ends, or a few rounds had run. The lowest hops found are given, with each sort of end in turn. Rates are from harmonic transition-state theory with quantum modes and no thermal expansion, times Skodje and Truhlar's tunnelling factor for a parabolic barrier. A prefactor is one saddle's rate divided by exp(−barrier/kT), so it includes the zero-point energy, which the barrier leaves out. Every method's rate has r²SCAN's prefactor, in which any other mode within 15 cm⁻¹ of zero counts as 15. The modes are the whole cell's, at the lower cutoff. Structures and charges are r²SCAN's. A way that was still unjoined after a few rounds of NEBs was dropped, unless those put it under every joined hop, in which case more were run. In, Ga and Zn count as bonded to O, F or N within 2.65, 2.35 and 2.5 Å, and to Cl within 0.35 more. Two anions are bonded within 2.1 Å, or 2.3 with Cl. A metal's count of O leaves out an added O₂. Its bond to O is broken or made if it passes that length by 0.15 Å on both sides.", "film's_making": "The film is modelled by 7 cubic, periodic and stoichiometric cells of 150 atoms, with no surface and no hydrogen of their own. A learned potential cooled each from a melt, at 30 K/ps from 1,900 to 700 K, at no pressure. Most compositions were cooled more slowly, but those like this one then tend to crystallise. 1 more of this film's cells was dropped for beginning to crystallise. r²SCAN relaxed the cells to zero pressure, though a cube keeps a shear stress of about 1 GPa, and aged them: it put a vacancy (neutral, and +2) or a proton at each O, or a hydride beside each metal atom, relaxed, undid that and relaxed again, and kept any form that was over 0.04 eV lower with no O–O or metal–metal bond. A wider search can still find lower ones. A sputtered or ALD film isn't made so, and its structure may differ.", "known_errors": "At 14 sites of seven such defects in two compositions, r²SCAN's search was repeated with about twice the starts and paths. Two, of F and Cl in an O's place, found lower starts and hadn't ended. Of the others' 14 lowest barriers, eight stayed within 0.05 eV, and six fell, by 3 to 23%, so a lower hop is often missed. Converged again in cells four times as large, in r²SCAN at the lower cutoff, 13 barriers moved by 0.06 eV (root mean square; 4% of their mean), and one of them by about 20%. Another, which moves 26 atoms, didn't converge there. At the same structures, 94 r²SCAN barriers, none of them O₂'s, differed in VASP by 0.05 eV (root mean square; 4% of their mean), and the oxide ion's by 9%. Against the RPA at the same structures, 131 barriers of F, Cl, N₂ and the oxide ion differed by 8% in r²SCAN, 4% in HSE06, 5% in DD-PBE0 and 14% in HISS (root mean squares, over their mean of 1.3 eV). These defects' prefactors weren't tested, and nor was the harmonic approximation.", "lab_check": "We know of no measured barrier or rate that is surely this defect's, so these values are unchecked.", "cell": {"atoms": "Ga12 Zn60 O78", "side_Å": 12.43, "film's_density_g/cm³": 5.27}, "site": "cell 1, site 86 (Ga2Zn), an O that was chosen at random, apart from its cell's others", "charges": [{"charge": "+1", "start": {"it_is": "a chloride ion", "its_anions": [{"atom": "Cl", "its_metals_(and_how_many_O_each_has)": "Ga at 2.18 Å (3 O), Zn at 2.42 Å (3 O)", "Bader_charge_e": -0.63}]}, "search": "72 relaxations at neighbouring places, 38 NEBs and 36 saddles, some of which may be the same", "hops": [{"hop": "Cl moves to another place", "its_move_Å": 2.66, "its_metals": {"kept": "Zn", "lost": "Ga", "gained": "Zn"}, "from_its_site_at_the_start_and_the_end_Å": [0.9, 1.8], "an_O_ends_within_1_Å_of_where_it_was": false, "saddles_on_the_way": 1, "at_the_highest": "a rearrangement on the way", "film's_change": {"furthest_move": "Cl by 2.66 Å", "move_over_0.5_Å": "1 Cl, 8 O, 4 Zn and 1 Ga", "bonds_broken": "7 Zn–O", "bonds_made": "2 Ga–O and 5 Zn–O"}, "saddle": {"its_unstable_mode_moves_most": "Ga", "its_anions": [{"atom": "Cl", "its_metals_(and_how_many_O_each_has)": "Zn at 2.27 Å (3 O), Ga at 2.63 Å (3 O)", "Bader_charge_e": -0.67}], "atoms_within_3.5_Å_of_the_moving_Cl_xyz": "Cl 0.00 0.00 0.00; Zn 1.66 -1.45 -0.54; Ga -2.46 -0.90 -0.28; O -2.66 0.83 0.13; Zn 2.05 1.80 0.98; Zn -1.88 1.53 -1.91; O 2.30 -1.67 1.33; O -0.16 2.36 -2.09; Zn 1.49 1.31 -2.51; O 2.53 -0.39 -1.93; O 1.69 0.91 2.68; Ga 1.71 -0.92 2.88; O -2.18 -2.23 -1.54"}, "end": {"it_is": "a chloride ion", "its_anions": [{"atom": "Cl", "its_metals_(and_how_many_O_each_has)": "Zn at 2.30 Å (3 O), Zn at 2.37 Å (3 O)", "Bader_charge_e": -0.64}]}, "end_over_the_start_eV": {"r²SCAN": 0.96, "HSE06": 1.02, "DD-PBE0": 0.98, "HISS": 0.92, "HSE06, relaxed": 1.02}, "barrier_eV": {"r²SCAN": 1.18, "HSE06": 1.26, "DD-PBE0": 1.24, "HISS": 1.21, "HSE06, relaxed": 1.26}, "barrier's_range_across_methods": {"eV": 0.08, "percent_of_their_mean": 6}, "notes": ["It has no rates, as the start or the saddle has another imaginary mode, or the saddle none.", "Much of the cell rearranges on the way, so its barrier and prefactor may depend strongly on the cell's size."]}], "barriers_of_the_other_hops_that_were_found,_in_r²SCAN_at_the_lower_cutoff_eV": [1.29, 1.44, 3.21, 3.54], "notes": ["While its hops were searched, it settled 1.22 eV under the first search's lowest form, in r²SCAN, and they start from there.", "r²SCAN's search also met a minimum 0.64 eV under the start, with the defect 3.1 Å away and 8 of the atoms moved by over 0.5 Å."]}], "note_on_the_runs": "A run of rough relaxations has up to four, with the time of all and the steps of the longest.", "run_times": ["rough r²SCAN relaxations of a search, in our DFT code, 20 runs (150 atoms): 268 to 829 s each on 4 vCPUs (AMD EPYC, AMD EPYC 9755, Intel Xeon).", "rough r²SCAN bands, with their saddles and descents, in our DFT code, 38 runs (150 atoms): 140 to 3,682 s each on 4 vCPUs (AMD EPYC, AMD EPYC 9755, Intel Xeon).", "r²SCAN saddle search and single point, in our DFT code (150 atoms): 322 s on 8 vCPUs (AMD EPYC 9755).", "single points in HSE06, DD-PBE0, HISS, with the search for lower states, in our DFT code, 2 runs (150 atoms): 49 to 75 s each on one H100.", "HSE06 saddle search and single point, in our DFT code (150 atoms): 23 s on one H100.", "r²SCAN relaxation and single point, in our DFT code (150 atoms): 223 s on 8 vCPUs (AMD EPYC 9755).", "HSE06 relaxation and single point, in our DFT code (150 atoms): 28 s on one H100.", "the whole cell's rough r²SCAN force constants, by finite differences, in our DFT code, 2 runs (150 atoms): 136 to 138 s each on one H100."]}